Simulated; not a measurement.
{"formula": "Pd8Sn2P", "space_group": "C2/m", "property": "electric field gradients and quadrupole couplings", "method": {"name": "r²SCAN", "program": "dft", "known_error": "In our tests on 74 crystals, 83 quadrupole couplings of various elements lay typically 10% from the measured ones, and within 25% four times in five, though small ones can be far off."}, "notes": ["The gradients are for atoms at rest. Vzz is the tensor's principal value of largest size. A site's number counts its element's sites in the structure's order.", "Spin–orbit coupling is left out, which can move the gradients at and beside Sn. In our tests it moved some heavy elements' by next to nothing, and Bi's in Bi₂Se₃ by over half."], "caution": "Some of these results are doubtful; see the notes after them.", "values": {"sites": {"Pd1": {"Vzz_1e21_V_per_m2": null}, "Pd2": {"Vzz_1e21_V_per_m2": null}, "Pd3": {"Vzz_1e21_V_per_m2": null}, "Pd4": {"Vzz_1e21_V_per_m2": null}, "Sn": {"Vzz_1e21_V_per_m2": -8.59, "asymmetry": 0.27}, "P": {"Vzz_1e21_V_per_m2": 5.31, "asymmetry": 0.33, "Vzz_axis": "along b"}}}, "structure": {"cell": {"a": 14.884, "b": 4.461, "c": 5.678, "beta": 111.46}, "sites": [["Pd", "4i", 0.1179, 0, 0.3924], ["Pd", "4i", 0.1366, 0, 0.9032], ["Pd", "4i", 0.3027, 0, 0.7757], ["Pd", "4i", 0.4941, 0, 0.2345], ["Sn", "4i", 0.3207, 0, 0.3135], ["P", "2a", 0, 0, 0]], "relaxed_in": "r²SCAN", "starting_structure": "a guess, made by putting other elements into a known structure and scaling its cell"}, "ground_state": {"method": "r²SCAN", "program": "dft", "energy_above_hull_meV_per_atom": 39, "magnetic_order": "none"}, "notes_on_the_results": {"notes": ["In 10²¹ V/m², Vzz comes out as +1.16 (asymmetry 0.34) at Pd1, +1.89 (asymmetry 0.30) at Pd2, +3.73 (asymmetry 0.47) at Pd3 and +1.63 (asymmetry 0.33) at Pd4. That isn't given as a value, since it's what is left of large parts that cancel, on which our codes have disagreed.", "By Löwdin's projections, P's p orbital along the axis of Vzz holds 1.13 electrons, and the two across it 1.20 each on average. These counts move charge from anions to cations, so they compare only between sites with like neighbours, and to about 0.03 electron. In our tests an imbalance of under 0.2 electron followed the gradient poorly.", "At Sn, a coarser mesh of k-points may change the gradient by up to a quarter, or by 0.04 × 10²¹ V/m² where it is small.", "The remaining notes are on the crystal's structure and ground state.", "The crystal's relaxation moved far from the starting structure."]}, "run_times": {"this_property": ["r²SCAN single point with electric field gradients, 2 runs (11 atoms): 10 s (540 k-points) and 26 s (1,125 k-points) on 16 vCPUs (AMD EPYC).", "r²SCAN single point (11 atoms, 540 k-points): 19 s on 16 vCPUs (AMD EPYC).", "Together these used 15 vCPU-minutes."]}}